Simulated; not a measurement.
{"title": "Diffusion of N through Co, as an interstitial", "series": ["Light impurities in Co, between the sites", "N in elemental metals, between the sites"], "method": "Plane-wave PAW DFT in VASP 6.6.1, in a neutral periodic cell of the ideal crystal, of fixed size, with no spin–orbit coupling. The crystal is treated as wholly ferromagnetic, even above its Curie point, and RPBE leads since r²SCAN overstates such metals' magnetism. No other magnetic order was tried. The learned potentials PET-OMat-S 1.0 and PET-MAD-S 1.6 proposed structures and shaped the optimiser's steps, and give none of the values. RPBE relaxed them with quicker settings: a coarse 3×3×2 k-mesh, a smearing of 0.2 eV, a cutoff of 400 eV, and softer PAW datasets, some with fewer semicore shells. Those also gave the guest's force constants, by central differences with the host held still. Its final energies are single points at 500 eV, with the recommended or harder datasets, on a 6×6×5 mesh in the coarse mesh's density (Harris's energy), extrapolated from a smearing of 0.1 eV to none. For those each structure was given any symmetry that it had within 0.1 Å, and stretched to those datasets' lattice, which was relaxed at 800 eV. r²SCAN and PBEsol gave single points at those structures on the coarse mesh, stretched to each one's own lattice, and take RPBE's correction for the mesh and its force constants. Each relaxed its own gases and elements.", "search": "Between them the potentials found 6 forms and tried 67 paths. RPBE's runs on those that could matter numbered 7 for single points, 1 for relaxations and 2 for searches for saddles. Each new saddle that converged was followed down to its ends. Twenty random cases were searched again, harder and from another seed but with the same potentials. They gave no path that was over 0.02 eV (1%) lower. The guest may push out a host atom that stays near, but the crystal has no other defect. In a real film, grain boundaries are often much faster than the lattice.", "definitions": "A migration barrier is the highest saddle of the lowest path found on which the guest can travel without end in those directions, over its lowest form. Directions are on the conventional cell's three axes. The diffusivity is a lone interstitial's, from harmonic transition-state theory for each hop found, summed over the crystal's network of them. It counts only the guest's own vibrations, and leaves out the host's, tunnelling, recrossing, expansion, melting and changes of phase. The theory fails where a barrier is under a few kT, and an error of 0.1 eV is 0.75 decades at 400 °C. The activation energy and D₀ are those of the tangent to ln D against 1/kT. The permeability is the interstitials' steady flux times a film's thickness, with 1 bar of each named gas on one side and no guest on the other. It assumes a dilute solution, surfaces in equilibrium with the gases, and that no compound of the guest forms, so under a reactive gas it's only a coefficient, to be scaled down to the guest's real activity. A relaxation volume is the defect's swelling of the crystal at a fixed shape: the rise in the cell's pressure times its volume, over the bulk modulus for an even scaling of the perfect crystal. A free crystal's can differ much where the crystal is anisotropic or its atoms shift under pressure, and a small one even in sign. The strain energy is roughly what the even swelling would release, and hasn't been taken off.", "known_errors": "The main method was set against measurements of B, C, N or O in metals, few of which are the metals of chips: 17 activation energies were off by 11% on average (0.16 eV, at worst 0.59, and 8 too high), and their changes between hosts by 43%, with the right sign in 26 of the 27 large ones; 14 diffusivities were off by 1.3 decades on average (at worst 2.8, and 2 too high). That missed our marks for the diffusivities. Any other quantity here is unchecked. In tests, a still finer mesh moved barriers by up to 0.04 eV (3%) in eight cases, harder datasets at 600 eV by up to 0.01 eV (1%) in six, and a self-consistent density by as much in five. The fine mesh's own correction can be 0.2 eV (about 10%), so the path that the coarse one chose may not be quite the lowest. The cell's size wasn't tested. Relaxation volumes come from the coarse mesh, and were up to 12% off for five interstitials, and probably about 20% for copper's vacancy, though one doubtful test gave 50%. A hop that seemed to lie well under the highest had only one single point, which can miss its top.", "host": {"name": "Co", "structure": "hexagonal close-packed", "space_group": "P6_3/mmc (194)", "RPBE lattice constants, Å": [2.516, 2.516, 4.067], "RPBE bulk modulus, under a uniform stretch with no relaxation, GPa": 189, "supercell": "96 sites, about 10 Å or more from their images", "moment, μB per atom": {"RPBE": 1.67, "r²SCAN": 1.8, "PBEsol": 1.56}}, "traps": "In RPBE, a vacancy binds this guest by 0.48 eV. Such traps lower the effective diffusivity, but not the steady permeation by interstitials.", "values": {"migration barrier in all three dimensions, eV": {"static": {"RPBE": 1.21, "r²SCAN": 1.53, "PBEsol": 1.36}, "with zero-point energies": {"RPBE": 1.19, "r²SCAN": 1.51, "PBEsol": 1.34}}, "agreement": "RPBE, r²SCAN and PBEsol put the lowest static barrier from 1.21 to 1.36 eV, a spread of 12% of RPBE's value.", "diffusivity in the fastest direction": {"direction, in RPBE at 400 °C": "within the (0 0 1) plane", "log₁₀ D, with D in m²/s": {"100 °C": {"RPBE": -22.5, "r²SCAN": -24.6, "PBEsol": -24.5}, "400 °C": {"RPBE": -15.2, "r²SCAN": -16.4, "PBEsol": -16.3}, "800 °C": {"RPBE": -11.9, "r²SCAN": -12.6, "PBEsol": -12.6}}, "activation energy at 400 °C, eV": {"RPBE": 1.21, "r²SCAN": 1.36, "PBEsol": 1.36}, "log₁₀ D₀ at 400 °C, with D₀ in m²/s": {"RPBE": -6.2, "r²SCAN": -6.2, "PBEsol": -6.2}}, "diffusivity in the slowest direction": {"direction, in RPBE at 400 °C": "along [0 0 1]", "log₁₀ D, with D in m²/s": {"100 °C": {"RPBE": -22.8, "r²SCAN": -27.3, "PBEsol": -24.9}, "400 °C": {"RPBE": -15.6, "r²SCAN": -18.1, "PBEsol": -16.8}, "800 °C": {"RPBE": -12.3, "r²SCAN": -13.9, "PBEsol": -13.1}}, "activation energy at 400 °C, eV": {"RPBE": 1.19, "r²SCAN": 1.53, "PBEsol": 1.34}, "log₁₀ D₀ at 400 °C, with D₀ in m²/s": {"RPBE": -6.7, "r²SCAN": -6.7, "PBEsol": -6.8}}, "log₁₀ of the permeability in the fastest direction, in atoms m⁻¹ s⁻¹": {"under N₂": {"100 °C": {"RPBE": -10.1, "r²SCAN": -10.1, "PBEsol": -1.6}, "400 °C": {"RPBE": 2.5, "r²SCAN": 2.5, "PBEsol": 7.2}, "800 °C": {"RPBE": 8.5, "r²SCAN": 8.4, "PBEsol": 11.4}}, "under NH₃ and H₂": {"100 °C": {"RPBE": -11.2, "r²SCAN": -13.4, "PBEsol": -8.1}, "400 °C": {"RPBE": 4.5, "r²SCAN": 3.3, "PBEsol": 6.2}, "800 °C": {"RPBE": 11.9, "r²SCAN": 11.2, "PBEsol": 13.0}}}}, "the lowest form, in RPBE": {"form": "The guest lies 1.77 Å from the nearest site, which is one of Co.", "guest's nearest atoms' distances, Å": {"Co": [1.86, 1.86, 1.86, 1.86, 1.86, 1.86]}, "guest's Bader charge, e": -1.13, "guest's Bader volume, Å³": 7.3, "guest's moment, μB": -0.02, "change in the cell's moment, μB": -2.0, "quanta of the guest's vibrations, meV": [67, 67, 68], "relaxation volume, Å³": 6.8, "strain energy of the fixed cell, eV": 0.03, "atoms around the guest (x y z from it, Å)": "Co 0.00 1.53 -1.07; Co -1.32 -0.76 -1.07; Co 1.32 -0.76 -1.07; Co -1.32 0.76 1.07; Co 1.32 0.76 1.07; Co 0.00 -1.53 1.07; Co -2.55 1.47 -1.03; Co 2.55 1.47 -1.03; Co 0.00 -2.95 -1.03; Co 0.00 2.95 1.03; Co 2.55 -1.47 1.03; Co -2.55 -1.47 1.03; Co 0.00 1.46 3.07; Co -1.27 -0.73 3.07; Co 1.27 -0.73 3.07; Co -1.27 0.73 -3.07; Co 1.27 0.73 -3.07; Co 0.00 -1.46 -3.07"}, "the highest saddle for travel in all three dimensions, in RPBE": {"on a hop in which": "the guest moves 1.51 Å", "form": "The guest lies 1.41 Å from the nearest site, which is one of Co.", "guest's nearest atoms' distances, Å": {"Co": [1.73, 1.74, 1.74, 1.97]}, "guest's Bader charge, e": -0.98, "guest's Bader volume, Å³": 7.8, "guest's moment, μB": -0.07, "change in the cell's moment, μB": -2.8, "quanta of the guest's vibrations across the path, meV": [81, 89], "relaxation volume, Å³": 8.5, "strain energy of the fixed cell, eV": 0.04, "atoms around the guest (x y z from it, Å)": "Co 0.00 -0.63 1.62; Co -1.46 0.30 -0.90; Co 1.46 0.30 -0.90; Co 0.00 -1.85 -0.68; Co -1.28 1.62 1.31; Co 1.28 1.62 1.31; Co 0.00 2.40 -0.76; Co 0.00 -0.49 -2.82; Co 2.55 -0.54 1.32; Co -2.55 -0.54 1.32; Co 1.27 -2.73 1.34; Co -1.27 -2.73 1.34; Co 2.55 -1.96 -0.72; Co -2.55 -1.96 -0.72"}, "path": {"about": "These hops can be repeated without end, with any steps between forms that differ by under 0.35 Å, which are taken to have no barrier and aren't listed. Energies here are RPBE's with the quicker settings, which can be 0.1 eV or more off, over form A, which is the lowest. A form with no energy wasn't fully relaxed in DFT, and its shape may be a learned potential's.", "forms": {"A": {"energy, eV": 0.0, "form": "The guest lies 1.77 Å from the nearest site, which is one of Co.", "guest's nearest atoms' distances, Å": {"Co": [1.86, 1.86, 1.86, 1.86, 1.86, 1.86]}}, "B": {"energy, eV": null, "form": "The guest lies 1.46 Å from the nearest site, which is one of Co.", "guest's nearest atoms' distances, Å": {"Co": [1.74, 1.75, 1.75, 1.75]}}}, "hops": [{"from": "A", "to": "B", "in which": "the guest moves 1.51 Å", "top, eV": 1.21}, {"from": "B", "to": "A", "in which": "the guest moves 1.51 Å", "top, eV": 1.21}]}, "run_times": ["a perfect crystal, relaxed in r²SCAN in VASP, 2 runs (2 atoms): 189 to 415 s each on 32 vCPUs (AMD EPYC).", "a perfect crystal, relaxed in PBEsol in VASP, 2 runs (2 atoms): 140 to 154 s each on 32 vCPUs (AMD EPYC).", "a perfect crystal, relaxed in RPBE in VASP, 3 runs (2 atoms): 172 to 282 s each on 32 vCPUs (AMD EPYC).", "a reference gas, relaxed in r²SCAN in VASP, with its vibrations, 3 runs (2 to 4 atoms): 197 to 542 s each on 16 vCPUs (AMD EPYC).", "a reference gas, relaxed in PBEsol in VASP, with its vibrations, 3 runs (2 to 4 atoms): 131 to 211 s each on 16 vCPUs (AMD EPYC).", "a reference gas, relaxed in RPBE in VASP, with its vibrations, 3 runs (2 to 4 atoms): 90 to 210 s each on 16 vCPUs (AMD EPYC).", "single points in RPBE in VASP, with Bader charges by critic2, and RPBE's levels on the fine mesh, 4 runs (96 to 97 atoms): 5,203 to 7,326 s each on 32 vCPUs (AMD EPYC).", "a r²SCAN single point in VASP, on the coarse mesh, 4 runs (96 to 97 atoms): 3,938 to 7,179 s each on 16 vCPUs (AMD EPYC, Intel Xeon).", "a PBEsol single point in VASP, on the coarse mesh, 4 runs (96 to 97 atoms): 2,871 to 3,956 s each on 16 vCPUs (AMD EPYC, Intel Xeon).", "a search for forms and paths with the learned potential PET-OMat-S 1.0, which only proposes structures (97 atoms): 456 s on 8 vCPUs (Intel Xeon).", "a search for forms and paths with the learned potential PET-MAD-S 1.6, which only proposes structures (97 atoms): 884 s on 8 vCPUs (AMD EPYC).", "the choice of the next runs, with any further paths from the learned potential PET-OMat-S 1.0, 4 runs: 2 to 3 s each on 4 vCPUs (AMD EPYC).", "a RPBE single point in VASP, to screen a proposed structure, 7 runs (97 atoms): 2,215 to 3,829 s each on 16 vCPUs (AMD EPYC, Intel Xeon).", "a RPBE relaxation in VASP, with the guest's force constants (97 atoms): 5,728 s on 32 vCPUs (AMD EPYC).", "a RPBE search for a saddle in VASP, with the guest's force constants and a descent to its ends, 2 runs (97 atoms): 8,603 to 17,624 s each on 32 vCPUs (AMD EPYC)."]}